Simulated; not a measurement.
{"series": "Local modes of N_O–v_O in bixbyite Y₂O₃, by charge", "what_changes": "the charge", "about": "These values are gathered from the members' own records, and the series may have further members that aren't given here. A pair of members is compared in the methods that have both. The methods disagree on it if two put it in opposite orders, each by more than any stated margin, and it's otherwise too close to tell if one is within that margin. Signs are counted likewise. A percentage is null where the mean size is within the margin. Agreement between methods doesn't show that they're right.", "quantities": [{"quantity": "the harmonic wavenumber of the highest local vibrational mode of the defect's light atoms and their neighbours, in cm⁻¹", "methods_and_checks": ["Plane-wave PAW DFT in VASP, by finite displacements, in cells of 64 to 224 sites. Each method relaxes the defect itself, on one fixed lattice. A mode counts as local only outside the host's phonon bands, so a defect with none may still vibrate faster than one whose mode lies in a gap between them. Another method's value is for the mode that is highest in r²SCAN, though it may not be that method's own highest. It's r²SCAN's value times their ratio, which may be from a smaller cell or fewer k-points. A small v is a vacancy. For modes of heavier atoms, r²SCAN passed a check against 45 measured lines in semiconductors, with none in an oxide. It found no mode for one. Its harmonic values of the rest were 2.0% off on average and 9% at worst, and its changes between defects in one host were 8% off, with the right sign in 269 of the 270 that were over 3%. HSE06 was about 2% off, and PBEsol and RPBE 3 to 4% too low."], "members": [{"member": "-1", "note": "In r²SCAN it lies 1% above the host's phonon bands, but so near them that the longest longitudinal optical waves, which the cell lacks, may reach it. The light atom with the largest share is N (53%), which is nearest to Y at 2.22 Å and Y at 2.23 Å.", "r²SCAN": 626.0, "HSE06": 628.0, "PBEsol": 602.0, "RPBE": 620.0}, {"member": "0", "note": "In r²SCAN it lies 4% above the host's phonon bands, but so near them that the longest longitudinal optical waves, which the cell lacks, may reach it. The light atom with the largest share is N (66%), which is nearest to Y at 2.20 Å and Y at 2.26 Å.", "r²SCAN": 645.0, "HSE06": 644.0, "PBEsol": 622.0, "RPBE": 639.0}, {"member": "+1", "note": "In r²SCAN it lies 8% above the host's phonon bands. The light atom with the largest share is N (74%), which is nearest to Y at 2.17 Å and Y at 2.28 Å.", "r²SCAN": 671.0, "HSE06": 673.0, "PBEsol": 647.0, "RPBE": 667.0}], "agreement": {"margin": 10.0, "all methods": {"on_each_member's_sign": {"agree": 3, "disagree": 0}, "on_each_pair's_order": {"agree": 3, "disagree": 0}}, "HSE06 against r²SCAN": {"on_each_member's_sign": {"agree": 3, "disagree": 0}, "on_each_pair's_order": {"agree": 3, "disagree": 0}, "mean_difference": 1.0, "mean_absolute_difference_as_percent_of_the_mean_size": 0.3, "mean_absolute_difference_in_changes_between_members_as_percent_of_their_mean_size": 6.7}, "PBEsol against r²SCAN": {"on_each_member's_sign": {"agree": 3, "disagree": 0}, "on_each_pair's_order": {"agree": 3, "disagree": 0}, "mean_difference": -23.7, "mean_absolute_difference_as_percent_of_the_mean_size": 3.7, "mean_absolute_difference_in_changes_between_members_as_percent_of_their_mean_size": 2.2}, "RPBE against r²SCAN": {"on_each_member's_sign": {"agree": 3, "disagree": 0}, "on_each_pair's_order": {"agree": 3, "disagree": 0}, "mean_difference": -5.33, "mean_absolute_difference_as_percent_of_the_mean_size": 0.8, "mean_absolute_difference_in_changes_between_members_as_percent_of_their_mean_size": 4.4}}}]}